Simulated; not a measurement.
{"material": "CaNi2P2", "structure_type": "space group I4/mmm", "space_group": "I4/mmm (139)", "method": "Plane-wave PAW DFT, on a perfect, fully ordered crystal. r²SCAN, PBEsol and RPBE each relaxed it at 0 K within its space group, and searched its primitive cell for a lower electronic or magnetic state. Each keeps its own lattice. The main method is r²SCAN, whose lattice and moments any further method takes, with no such search. Spin–orbit coupling is left out unless it's named. The values are thermal means at 295 K over the interpolated bands' Fermi surface, of both spins. ρλ is the resistivity times the mean free path if every state has the same path, and at equal specularity and reflection a lower one usually means that walls and grain boundaries cost less. Its mean is that of the mean conductivity. The ballistic conductance is per area of the named plane. Sheets are counted in the double-zone scheme where the space group sticks bands together. A separate HSE06 run did search for a lower state, and the doubts give its result. These values have no lab check of their own.", "conventional_cell_by_method": {"r²SCAN": {"a_A": 3.8875, "c_A": 9.3218}, "PBEsol": {"a_A": 3.8613, "c_A": 9.2613}, "RPBE": {"a_A": 3.9567, "c_A": 9.4586}}, "primitive_cell_in_r²SCAN": {"vectors_A": [[-1.9438, 1.9438, 4.6609], [1.9438, -1.9438, 4.6609], [1.9438, 1.9438, -4.6609]], "fractional_sites": [["Ca", 0.0, 0.0, 0.0], ["Ni", 0.75, 0.25, 0.5], ["Ni", 0.25, 0.75, 0.5], ["P", 0.3753, 0.3753, 0.0], ["P", 0.6247, 0.6247, 0.0]]}, "by_method": {"r²SCAN": {"rho_lambda_1e-16_ohm_m2": {"along a": 13.8, "along c": 10.1, "mean": 12.3}, "ballistic_conductance_1e15_S_m2": {"(001)": 0.665, "(100)": 0.572, "(110)": 0.57, "(101)": 0.593, "(111)": 0.574, "mean over all planes": 0.611}, "area_of_both_spins_per_A2": 24.9, "mean_speed_1e5_m_s": 5.5, "states_per_eV_and_atom": 0.405}, "PBEsol": {"rho_lambda_1e-16_ohm_m2": {"along a": 13.7, "along c": 9.73, "mean": 12.1}, "ballistic_conductance_1e15_S_m2": {"(001)": 0.684, "(100)": 0.575, "(110)": 0.575, "(101)": 0.6, "(111)": 0.58, "mean over all planes": 0.622}, "area_of_both_spins_per_A2": 25.3, "mean_speed_1e5_m_s": 5.42, "states_per_eV_and_atom": 0.41}, "RPBE": {"rho_lambda_1e-16_ohm_m2": {"along a": 14.2, "along c": 10.3, "mean": 12.6}, "ballistic_conductance_1e15_S_m2": {"(001)": 0.651, "(100)": 0.551, "(110)": 0.555, "(101)": 0.572, "(111)": 0.56, "mean over all planes": 0.594}, "area_of_both_spins_per_A2": 24.2, "mean_speed_1e5_m_s": 5.09, "states_per_eV_and_atom": 0.448}, "r²SCAN with spin–orbit coupling": {"rho_lambda_1e-16_ohm_m2": {"along a": 13.8, "along c": 10.1, "mean": 12.3}, "ballistic_conductance_1e15_S_m2": {"(001)": 0.663, "(100)": 0.57, "(110)": 0.568, "(101)": 0.591, "(111)": 0.573, "mean over all planes": 0.609}, "area_of_both_spins_per_A2": 24.8, "mean_speed_1e5_m_s": 5.47, "states_per_eV_and_atom": 0.407}, "LAK": {"rho_lambda_1e-16_ohm_m2": {"along a": 13.7, "along c": 10.2, "mean": 12.3}, "ballistic_conductance_1e15_S_m2": {"(001)": 0.66, "(100)": 0.575, "(110)": 0.57, "(101)": 0.594, "(111)": 0.574, "mean over all planes": 0.61}, "area_of_both_spins_per_A2": 24.9, "mean_speed_1e5_m_s": 5.42, "states_per_eV_and_atom": 0.41}, "TASK": {"rho_lambda_1e-16_ohm_m2": {"along a": 13.8, "along c": 10.1, "mean": 12.3}, "ballistic_conductance_1e15_S_m2": {"(001)": 0.664, "(100)": 0.573, "(110)": 0.567, "(101)": 0.593, "(111)": 0.572, "mean over all planes": 0.611}, "area_of_both_spins_per_A2": 24.9, "mean_speed_1e5_m_s": 5.65, "states_per_eV_and_atom": 0.396}, "HSE06": {"rho_lambda_1e-16_ohm_m2": {"along a": 13.5, "along c": 10.8, "mean": 12.5}, "ballistic_conductance_1e15_S_m2": {"(001)": 0.635, "(100)": 0.579, "(110)": 0.568, "(101)": 0.59, "(111)": 0.572, "mean over all planes": 0.6}, "area_of_both_spins_per_A2": 24.5, "mean_speed_1e5_m_s": 7.27, "states_per_eV_and_atom": 0.299}}, "mean_rho_lambda": {"range_across_methods_as_percent_of_their_mean": 4.6, "over_copper's_in_the_same_functional": {"r²SCAN": 1.87, "PBEsol": 1.85, "RPBE": 1.82, "r²SCAN with spin–orbit coupling": 1.87, "LAK": 1.86, "TASK": 1.87, "HSE06": 1.9}}, "sheets_in_r²SCAN_at_0_K_with_at_least_1_percent_of_the_area": [{"copies": 1, "form": "open", "percent_of_the_area": 55.0, "mean_speed_1e5_m_s": 6.01}, {"copies": 1, "form": "open", "percent_of_the_area": 45.0, "mean_speed_1e5_m_s": 4.85}], "percent_of_the_projected_states_within_0.1_eV_of_the_Fermi_level_in_r²SCAN": {"Ca p": 1, "Ca d": 6, "Ni s": 2, "Ni p": 4, "Ni d": 54, "P s": 3, "P p": 30, "P d": 1}, "notes_on_the_results": {"doubts": ["In HSE06 the program warned of a possible lower state, with a gap or unpaired spins, though true metals can get that warning too. A search of the primitive cell found none."]}, "run_times": ["r²SCAN relaxation of the crystal, with a search for lower electronic states, in the DFT code (5 atoms): 242 s on 32 vCPUs (AMD EPYC).", "PBEsol relaxation of the crystal, with a search for lower electronic states, in the DFT code (5 atoms): 290 s on 32 vCPUs (AMD EPYC 9755).", "RPBE relaxation of the crystal, with a search for lower electronic states, in the DFT code (5 atoms): 272 s on 32 vCPUs (AMD EPYC 9755).", "r²SCAN Fermi surface, in the DFT code (5 atoms): 55 s on 16 vCPUs (Intel Xeon Platinum 8375C).", "PBEsol Fermi surface, in the DFT code (5 atoms): 20 s on 16 vCPUs (Intel Xeon 6975P-C).", "RPBE Fermi surface, in the DFT code (5 atoms): 16 s on 16 vCPUs (AMD EPYC 9755).", "r²SCAN with spin–orbit coupling Fermi surface, in the DFT code (5 atoms): 55 s on 16 vCPUs (Intel Xeon 6975P-C).", "LAK Fermi surface, in the DFT code (5 atoms): 29 s on 16 vCPUs (Intel Xeon 6975P-C).", "TASK Fermi surface, in the DFT code (5 atoms): 37 s on 16 vCPUs (AMD EPYC 9755).", "HSE06 Fermi surface, in the DFT code (5 atoms): 54 s on 16 vCPUs (Intel Xeon 6975P-C).", "HSE06 Fermi surface after a search for lower electronic states, in the DFT code (5 atoms): 218 s on 16 vCPUs (AMD EPYC 9R45)."]}